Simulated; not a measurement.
{"material": "Fm-3m LiBr(100) on I4/mmm Rb₂CaH₄(001)", "family": "junctions of semiconductors and insulators", "design": {"substrate": "Rb2CaH4", "film": "LiBr", "fit": 1}, "method": "One abrupt interface between two stoichiometric slabs in vacuum, at 0 K, with the film strained to the substrate. Indices are on the axes of each space group's standard setting. Each crystal was relaxed beforehand in r²SCAN+rVV10 in VASP. The learned potential PET-MAD ranked its faces and endings, and with D3 chose the arrangement, and but for magnetic metals and some other magnets set the film's thinning and inner displacements and each slab's far face, which DFT holds as they are. r²SCAN+rVV10 in our DFT code (PAW, 480 eV, dipole correction) relaxed up to 6 Å on each side of the interface, and the same atoms of each slab alone, for up to three pairs of endings. The values are those of the pair with the highest work of separation less the cost of its two cuts, which is the potential's less what the bare slabs gain in DFT. Band edges are those of the unstrained bulk crystals in HSE06, plus any spin–orbit shift from r²SCAN in VASP, lined up by the atoms' potentials in each slab's middle, and followed to the interface along any field there.", "check_against_measurements": {"summary": "The valence offsets were compared with published measurements on 103 pairs, whatever face was measured, and the conduction offsets on 40, many of them derived from measured gaps. They were 0.91 and 0.93 eV off (root mean square). Half of the valence offsets were within 0.38 eV, but 19 missed by over 1 eV, and the worst by 3.9 eV. Sorted afterwards, those with a face that is said to be made neutral by a partly filled plane, or with a warning of a field, did no better than predicting no change, and those with a gap of over 6 eV were about 1.2 eV off. The work and the dipole are unchecked. About a fifth of the library was added after this comparison: most of its magnets, ordered alloys and semimetals, every crystal of over 24 atoms, and those with Pr, Nd or a noble gas.", "properties": {"valence offset": {"bar": "missed, with a mean error in a change of 0.92 eV, against a bar of 0.35 and 1.76 for predicting no change", "least_change_taken_as_resolved": "0.95 eV"}, "conduction offset": {"bar": "missed, with a mean error in a change of 0.70 eV, against a bar of 0.35 and 1.42 for predicting no change", "least_change_taken_as_resolved": "0.95 eV"}}}, "known_limit": "Our DFT code often warns that a k-mesh, which is shifted off Γ, lacks the crystal's symmetry. For 107 bulk crystals with that warning, the HSE06 gaps were within 0.1 eV of VASP's. Its effect on the slabs is untested.", "warnings": ["Nothing tests how far the two crystals would react in time, or whether this interface could be grown. Other faces, endings or oxygen contents can give very different values."], "caution": "Some of these results are doubtful; see the notes after them.", "substrate": {"formula": "Rb2CaH4", "space_group": "I4/mmm", "lattice_lengths_A": [4.459, 4.459, 14.713], "face": "(001)", "cells_in_the_ending": 1, "outer_planes_before_relaxing": "RbH, CaH₂ at 2.3 Å", "on_the_relaxed_bare_face": "each element's outermost atom lies at a depth of 0.0 Å for H, 0.1 Å for Rb and 2.3 Å for Ca", "hse06_gap_eV": 4.43, "r2scan_rvv10_gap_without_spin_orbit_coupling_eV": 3.72, "spin_orbit_coupling_included": true, "bare_ionisation_energy_eV": 4.65, "bare_electron_affinity_eV": 0.22}, "film": {"formula": "LiBr", "space_group": "Fm-3m", "lattice_lengths_A": [5.442, 5.442, 5.442], "face": "(100)", "cells_in_the_ending": 1, "outer_planes_before_relaxing": "LiBr, LiBr at 2.7 Å", "on_the_relaxed_bare_face": "each element's outermost atom lies at a depth of 0.0 Å for Br and 0.2 Å for Li", "note": "The lattice lengths are the unstrained crystal's, and the bare levels the strained film's.", "hse06_gap_eV": 6.13, "r2scan_rvv10_gap_without_spin_orbit_coupling_eV": 5.91, "spin_orbit_coupling_included": true, "bare_ionisation_energy_eV": 7.07, "bare_electron_affinity_eV": 0.94}, "fit": "5 cells of LiBr(100) on 4 of Rb₂CaH₄(001), with [031] along [010], in 79.5 Å² and 154 atoms; the film is strained by +3.6% and +3.6% in the plane and −2.1% along its normal", "values": {"valence_offset_eV": -0.6, "conduction_offset_eV": 1.11, "work_of_separation_J_per_m2": 0.27, "shortest_distance_across_A": 1.87, "interface_dipole_eV": 1.83, "alignment": "straddling (type I), with the lower conduction edge in Rb₂CaH₄ and the higher valence edge in Rb₂CaH₄"}, "standard_errors": {}, "definitions": {"valence_offset_eV": "The film's valence edge less the substrate's.", "conduction_offset_eV": "The film's conduction edge less the substrate's.", "work_of_separation_J_per_m2": "The energy to part the interface into two relaxed slabs, with the film still strained.", "shortest_distance_across_A": "The shortest distance between an atom of the substrate and one of the film.", "interface_dipole_eV": "How far joining raises the film's levels against the substrate's, from where a common vacuum level puts them."}, "search": ["the learned potential PET-MAD, with D3's dispersion, relaxed 32 placings, and has a work of separation of 0.34 J/m² for this one", "Rb₂CaH₄ ends, before relaxing and in one cell of its face, in RbH, CaH₂ at 2.3 Å", "LiBr ends, before relaxing and in one cell of its face, in LiBr, LiBr at 2.7 Å"], "other_endings": [], "bonding": "shortest distance across 1.87 Å (Li–H, the film's atom first); contacts within 1.17 times their covalent radii and 0.7 Å of both atoms' shortest: Br–Rb 10.1 per nm² at 3.26–3.92 Å, Li–Rb 3.8 per nm² at 3.36–4.00 Å", "structure": {"cell_A": [[8.918, 0.0, 0.0], [0.0, 8.918, 0.0], [0.0, 0.0, 51.84]], "symbols": "H Rb Ca H H Rb H H Rb Ca H H Rb H H Rb Ca H H Rb H H Rb Ca H H Rb H H Rb Ca H H Rb H H Rb Ca H H Rb H H Rb Ca H H Rb H H Rb Ca H H Rb H H Rb Ca H H Rb H H Rb Ca H H Rb H H Rb Ca H H Rb H H Rb Ca H H Rb H Li Br Li Br Li Br Li Br Li Br Li Br Li Br Li Br Li Br Li Br Li Br Li Br Li Br Li Br Li Br Li Br Li Br Li Br Li Br Li Br Li Br Li Br Li Br Li Br Li Br Li Br Li Br Li Br Li Br Li Br Li Br Li Br Li Br Li Br Li Br", "substrate_atoms": 84, "positions_from_the_learned_potential_A": [[0.0, 8.91, 6.73], [2.23, 2.22, 6.82], [4.46, 4.46, 9.02], [2.23, 4.46, 9.03], [4.46, 2.23, 9.04], [2.23, 2.23, 11.19], [4.46, 4.46, 11.31], [2.23, 2.23, 14.07], [0.0, 0.0, 14.19], [2.23, 2.23, 16.37], [4.46, 2.23, 16.37], [2.23, 4.46, 16.37], [4.46, 4.46, 18.55], [2.23, 2.23, 18.67], [0.0, 0.0, 21.42], [2.23, 2.23, 21.55], [0.02, 0.02, 23.75], [2.25, 8.86, 23.68], [0.04, 2.25, 23.6], [2.22, 2.25, 26.0], [4.41, 4.3, 25.97], [0.0, 4.45, 6.73], [2.23, 6.68, 6.82], [4.46, 0.0, 9.02], [2.23, 0.0, 9.03], [4.46, 6.69, 9.04], [2.23, 6.69, 11.19], [4.46, 8.92, 11.31], [2.23, 6.69, 14.07], [0.0, 4.46, 14.19], [2.23, 6.69, 16.37], [4.46, 6.69, 16.37], [2.23, 8.92, 16.37], [4.46, 8.92, 18.55], [2.23, 6.69, 18.67], [0.0, 4.46, 21.42], [2.23, 6.69, 21.55], [8.9, 4.48, 23.73], [2.21, 4.51, 23.65], [8.9, 6.71, 23.68], [2.24, 6.68, 26.03], [4.65, 8.85, 26.0], [4.46, 8.91, 6.73], [6.69, 2.22, 6.82], [8.92, 4.46, 9.02], [6.69, 4.46, 9.03], [0.0, 2.23, 9.04], [6.69, 2.23, 11.19], [8.92, 4.46, 11.31], [6.69, 2.23, 14.07], [4.46, 0.0, 14.19], [6.69, 2.23, 16.37], [8.92, 2.23, 16.37], [6.69, 4.46, 16.37], [8.92, 4.46, 18.55], [6.69, 2.23, 18.67], [4.46, 0.0, 21.42], [6.69, 2.23, 21.55], [4.48, 8.89, 23.75], [6.71, 0.03, 23.6], [4.43, 2.2, 23.61], [6.68, 2.23, 25.75], [8.77, 4.48, 25.97], [4.46, 4.45, 6.73], [6.69, 6.68, 6.82], [8.92, 0.0, 9.02], [6.69, 0.0, 9.03], [0.0, 6.69, 9.04], [6.69, 6.69, 11.19], [8.92, 8.92, 11.31], [6.69, 6.69, 14.07], [4.46, 4.46, 14.19], [6.69, 6.69, 16.37], [8.92, 6.69, 16.37], [6.69, 8.92, 16.37], [8.92, 8.92, 18.55], [6.69, 6.69, 18.67], [4.46, 4.46, 21.42], [6.69, 6.69, 21.55], [4.43, 4.44, 23.73], [6.66, 4.42, 23.6], [4.49, 6.67, 23.68], [6.68, 6.67, 25.98], [0.03, 0.17, 26.0], [7.48, 4.84, 44.9], [4.8, 5.73, 45.11], [4.81, 5.74, 42.45], [7.47, 4.84, 42.37], [5.69, 8.41, 39.75], [4.8, 5.73, 39.75], [4.8, 5.73, 37.08], [5.69, 8.41, 37.08], [5.69, 8.41, 34.42], [4.8, 5.73, 34.42], [4.85, 5.84, 31.79], [5.68, 8.45, 31.72], [5.26, 8.59, 29.18], [4.75, 5.97, 29.02], [0.34, 1.28, 44.9], [6.58, 2.16, 45.11], [6.6, 2.17, 42.45], [0.33, 1.27, 42.37], [7.47, 4.84, 39.75], [6.58, 2.16, 39.75], [6.58, 2.16, 37.08], [7.47, 4.84, 37.08], [7.47, 4.84, 34.42], [6.58, 2.16, 34.42], [6.59, 2.17, 31.82], [7.47, 4.82, 31.75], [7.93, 4.67, 29.26], [6.59, 2.18, 29.06], [3.91, 3.06, 44.9], [1.23, 3.95, 45.11], [1.25, 3.96, 42.45], [3.9, 3.05, 42.37], [2.12, 6.62, 39.75], [1.23, 3.95, 39.75], [1.23, 3.95, 37.08], [2.12, 6.62, 37.08], [2.12, 6.62, 34.42], [1.23, 3.95, 34.42], [1.33, 3.9, 31.8], [2.12, 6.62, 31.87], [2.11, 6.61, 29.44], [1.48, 4.0, 29.03], [5.69, 8.41, 44.9], [3.01, 0.38, 45.11], [3.03, 0.39, 42.45], [5.69, 8.4, 42.37], [3.9, 3.06, 39.75], [3.01, 0.38, 39.75], [3.01, 0.38, 37.08], [3.9, 3.06, 37.08], [3.9, 3.06, 34.42], [3.01, 0.38, 34.42], [2.96, 0.43, 31.79], [3.94, 3.05, 31.74], [4.1, 3.53, 29.26], [2.78, 0.31, 29.0], [2.13, 6.63, 44.9], [8.36, 7.51, 45.11], [8.38, 7.53, 42.45], [2.12, 6.62, 42.37], [0.34, 1.27, 39.75], [8.36, 7.52, 39.75], [8.36, 7.52, 37.08], [0.34, 1.27, 37.08], [0.34, 1.27, 34.42], [8.36, 7.52, 34.42], [8.32, 7.46, 31.79], [0.31, 1.26, 31.72], [0.2, 0.83, 29.18], [8.43, 7.27, 29.02]], "relaxed_positions_A": [[0.0, 8.91, 6.73], [2.23, 2.22, 6.82], [4.46, 4.46, 9.02], [2.23, 4.46, 9.03], [4.46, 2.23, 9.04], [2.23, 2.23, 11.19], [4.46, 4.46, 11.31], [2.23, 2.23, 14.07], [0.0, 0.0, 14.19], [2.23, 2.23, 16.37], [4.46, 2.23, 16.37], [2.23, 4.46, 16.37], [4.46, 4.46, 18.55], [2.23, 2.23, 18.67], [0.0, 0.0, 21.42], [2.23, 2.23, 21.55], [0.03, 0.03, 23.79], [2.26, 8.9, 23.92], [0.03, 2.24, 23.66], [2.22, 2.36, 25.96], [4.42, 4.3, 25.93], [0.0, 4.45, 6.73], [2.23, 6.68, 6.82], [4.46, 0.0, 9.02], [2.23, 0.0, 9.03], [4.46, 6.69, 9.04], [2.23, 6.69, 11.19], [4.46, 8.92, 11.31], [2.23, 6.69, 14.07], [0.0, 4.46, 14.19], [2.23, 6.69, 16.37], [4.46, 6.69, 16.37], [2.23, 8.92, 16.37], [4.46, 8.92, 18.55], [2.23, 6.69, 18.67], [0.0, 4.46, 21.42], [2.23, 6.69, 21.55], [8.91, 4.48, 23.69], [2.22, 4.48, 23.71], [8.94, 6.72, 23.82], [2.24, 6.5, 26.07], [4.83, 8.83, 26.2], [4.46, 8.91, 6.73], [6.69, 2.22, 6.82], [8.92, 4.46, 9.02], [6.69, 4.46, 9.03], [0.0, 2.23, 9.04], [6.69, 2.23, 11.19], [8.92, 4.46, 11.31], [6.69, 2.23, 14.07], [4.46, 0.0, 14.19], [6.69, 2.23, 16.37], [8.92, 2.23, 16.37], [6.69, 4.46, 16.37], [8.92, 4.46, 18.55], [6.69, 2.23, 18.67], [4.46, 0.0, 21.42], [6.69, 2.23, 21.55], [4.49, 8.89, 23.79], [6.72, 0.0, 23.74], [4.45, 2.19, 23.7], [6.69, 2.34, 25.69], [8.79, 4.45, 25.93], [4.46, 4.45, 6.73], [6.69, 6.68, 6.82], [8.92, 0.0, 9.02], [6.69, 0.0, 9.03], [0.0, 6.69, 9.04], [6.69, 6.69, 11.19], [8.92, 8.92, 11.31], [6.69, 6.69, 14.07], [4.46, 4.46, 14.19], [6.69, 6.69, 16.37], [8.92, 6.69, 16.37], [6.69, 8.92, 16.37], [8.92, 8.92, 18.55], [6.69, 6.69, 18.67], [4.46, 4.46, 21.42], [6.69, 6.69, 21.55], [4.44, 4.44, 23.69], [6.67, 4.47, 23.64], [4.45, 6.67, 23.78], [6.68, 6.49, 25.97], [-0.01, 0.35, 26.18], [7.49, 4.86, 44.86], [4.81, 5.75, 45.07], [4.82, 5.76, 42.41], [7.48, 4.85, 42.33], [5.7, 8.43, 39.7], [4.8, 5.75, 39.7], [4.8, 5.75, 37.04], [5.7, 8.43, 37.04], [5.7, 8.43, 34.37], [4.8, 5.75, 34.37], [4.88, 5.97, 31.69], [5.69, 8.47, 31.71], [4.88, 8.75, 28.09], [4.69, 6.1, 28.92], [0.35, 1.29, 44.86], [6.59, 2.18, 45.07], [6.61, 2.19, 42.41], [0.34, 1.29, 42.33], [7.48, 4.86, 39.7], [6.59, 2.18, 39.7], [6.59, 2.18, 37.04], [7.48, 4.86, 37.04], [7.48, 4.86, 34.37], [6.59, 2.18, 34.37], [6.63, 2.07, 31.71], [7.47, 4.81, 31.69], [7.97, 4.53, 29.21], [6.49, 2.21, 28.94], [3.92, 3.08, 44.86], [1.24, 3.96, 45.07], [1.26, 3.98, 42.41], [3.91, 3.07, 42.33], [2.13, 6.64, 39.7], [1.24, 3.97, 39.7], [1.24, 3.97, 37.04], [2.13, 6.64, 37.04], [2.13, 6.64, 34.37], [1.24, 3.97, 34.37], [1.32, 3.8, 31.71], [2.14, 6.66, 31.83], [2.09, 6.61, 29.42], [1.54, 4.03, 28.98], [5.7, 8.43, 44.86], [3.02, 0.4, 45.07], [3.04, 0.41, 42.41], [5.69, 8.42, 42.33], [3.91, 3.07, 39.7], [3.02, 0.4, 39.7], [3.02, 0.4, 37.04], [3.91, 3.07, 37.04], [3.91, 3.07, 34.37], [3.02, 0.4, 34.37], [2.93, 0.43, 31.68], [3.94, 3.06, 31.69], [4.16, 3.61, 29.21], [2.58, 0.32, 28.86], [2.13, 6.65, 44.86], [8.37, 7.53, 45.07], [8.39, 7.54, 42.41], [2.13, 6.64, 42.33], [0.35, 1.29, 39.7], [8.37, 7.53, 39.7], [8.37, 7.53, 37.04], [0.35, 1.29, 37.04], [0.35, 1.29, 34.37], [8.37, 7.53, 34.37], [8.26, 7.6, 31.68], [0.32, 1.27, 31.71], [0.08, 0.42, 28.04], [8.4, 7.12, 28.94]], "largest_force_eV_per_A": 0.052}, "notes_on_the_results": {"warnings": ["The joined cell has rearranged, moving an atom of Li in LiBr by 1.4 Å, and another search could end elsewhere."]}, "run_times": ["structure search with the learned potential PET-MAD and D3 (154 atoms): 189 s on 16 vCPUs (AMD EPYC).", "r²SCAN+rVV10 potentials and edges of a bulk crystal in our DFT code, 2 runs (2 to 7 atoms): 5 to 9 s each on 16 vCPUs (AMD EPYC).", "HSE06 band edges of a bulk crystal in our DFT code, 2 runs (2 to 7 atoms): 5 to 9 s each on 16 vCPUs (AMD EPYC, Intel Xeon).", "r²SCAN+rVV10 relaxation of a slab in our DFT code, 3 runs (70 to 154 atoms): 20 to 236 s each on 16 vCPUs (AMD EPYC).", "r²SCAN+rVV10 single point of a slab in our DFT code, 3 runs (70 to 154 atoms): 38 to 205 s each on 16 vCPUs (AMD EPYC)."]}